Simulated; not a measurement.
{"series": "Selective deposition: HfCp(NMe₂)₃ [(cyclopentadienyl)tris(dimethylamido)hafnium] on a layer of BuNH₂ [butylamine] on each surface", "what_changes": "the surface", "about": "These values are gathered from the members' own records, and the series may have further members that aren't given here. A pair of members is compared in the methods that have both. The methods disagree on it if two put it in opposite orders, each by more than any stated margin, and it's otherwise too close to tell if one is within that margin. Signs are counted likewise. A percentage is null where the mean size is within the margin. Agreement between methods doesn't show that they're right.", "quantities": [{"quantity": "the whole precursor's adsorption energy on the full layer, in eV", "methods_and_checks": ["Plane-wave PAW DFT on slabs in the DFT code. Learned potentials proposed the structures, r²SCAN+rVV10 converged them, and any other method is a single point on those. Energies have no zero-point terms. Each member has the fastest of its searched reactions, by transition-state theory at 250 °C and 10 Pa, so the sort can change along the series. A product can fall back until its by-product leaves, or until a further step uses it up, which is assumed to take a second. An H atom that splits off an arriving molecule on a metal is assumed not to return. The layer is one packing in a small periodic cell, on an ideal slab, and a missing molecule repeats in every cell. A real layer has a range of gaps, and boundaries and dirt, and can spread aside to make room. A co-reactant can also change it, as by hydrolysing a silane's remaining ligands. So these numbers don't say whether a real film grows. No barrier in a layer has been checked against a measurement. Forty cases on layers were searched again, from another seed and with twice the effort. In r²SCAN+rVV10, 76 bound states moved by 0.06 eV on average (5% of the binding), and three were lower by 0.2 to 0.9 eV. 126 reactions' tops moved by 0.15 eV (13% of their mean distance from the gas's level): 12 were lower by 0.2 to 1.3 eV, and 14 higher by 0.2 to 1.0. So the fastest rate at 250 °C moved over a hundredfold on 17 of 75 faces. Both searches share their potentials and their rules for sites, and can miss the same path. These are calculated steps on ideal slabs, and no forecast of whether or where a film grows, even where the methods agree. A rule that we built on such steps called 22 of 50 published cases of selective deposition rightly (44%), where always saying “no selectivity” gets 25."], "members": [{"member": "amorphous HfO₂ with 6.7 OH per nm²", "r²SCAN+rVV10": -0.84, "rev-vdW-DF2": -0.75, "optB88-vdW": -1.12, "HSE06-D3(BJ)": -0.84, "ωB97M-V": -1.0}, {"member": "amorphous Si₃N₄ with 4.3 NH₂ and 4.3 NH per nm²", "r²SCAN+rVV10": -1.06, "rev-vdW-DF2": -0.94, "optB88-vdW": -1.35, "HSE06-D3(BJ)": -1.1, "ωB97M-V": -1.25}, {"member": "bare Ru(0001)", "r²SCAN+rVV10": -0.88, "rev-vdW-DF2": -0.73, "optB88-vdW": -1.09}]}, {"quantity": "the energy of the fastest reaction's top on the full layer, from the reactants, in eV"}, {"quantity": "the whole precursor's adsorption energy on the layer with one molecule missing, in eV", "methods_and_checks": ["Plane-wave PAW DFT on slabs in the DFT code. Learned potentials proposed the structures, r²SCAN+rVV10 converged them, and any other method is a single point on those. Energies have no zero-point terms. Each member has the fastest of its searched reactions, by transition-state theory at 250 °C and 10 Pa, so the sort can change along the series. A product can fall back until its by-product leaves, or until a further step uses it up, which is assumed to take a second. An H atom that splits off an arriving molecule on a metal is assumed not to return. The layer is one packing in a small periodic cell, on an ideal slab, and a missing molecule repeats in every cell. A real layer has a range of gaps, and boundaries and dirt, and can spread aside to make room. A co-reactant can also change it, as by hydrolysing a silane's remaining ligands. So these numbers don't say whether a real film grows. No barrier in a layer has been checked against a measurement. Forty cases on layers were searched again, from another seed and with twice the effort. In r²SCAN+rVV10, 76 bound states moved by 0.06 eV on average (5% of the binding), and three were lower by 0.2 to 0.9 eV. 126 reactions' tops moved by 0.15 eV (13% of their mean distance from the gas's level): 12 were lower by 0.2 to 1.3 eV, and 14 higher by 0.2 to 1.0. So the fastest rate at 250 °C moved over a hundredfold on 17 of 75 faces. Both searches share their potentials and their rules for sites, and can miss the same path. These are calculated steps on ideal slabs, and no forecast of whether or where a film grows, even where the methods agree. A rule that we built on such steps called 22 of 50 published cases of selective deposition rightly (44%), where always saying “no selectivity” gets 25."], "members": [{"member": "amorphous HfO₂ with 6.7 OH per nm²", "r²SCAN+rVV10": -0.81, "rev-vdW-DF2": -0.72, "optB88-vdW": -1.08, "HSE06-D3(BJ)": -0.85, "ωB97M-V": -0.94}, {"member": "amorphous Si₃N₄ with 4.3 NH₂ and 4.3 NH per nm²", "r²SCAN+rVV10": -1.17, "rev-vdW-DF2": -1.06, "optB88-vdW": -1.46, "HSE06-D3(BJ)": -1.27, "ωB97M-V": -1.31}, {"member": "bare Ru(0001)", "r²SCAN+rVV10": -1.98, "rev-vdW-DF2": -1.7, "optB88-vdW": -1.82}]}, {"quantity": "the energy of the fastest reaction's top on the layer with one molecule missing, from the reactants, in eV"}]}